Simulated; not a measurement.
{"formula": "Sr2Pd5Ge4", "space_group": "Cmce", "property": "orbital make-up of the electronic states", "method": {"name": "r²SCAN, with Löwdin's projections of the states", "program": "our DFT code", "known_error": "In our tests on 61 crystals, our DFT code and VASP agreed within 0.05 eV on a centre and 1 point on a share nine times in ten, but another choice of orbitals often changes a share by 10 to 60% of itself, and typically moves a centre by 0.1 eV, or by 0.3 for an early metal's d and 0.7 for a metal's p."}, "notes": ["Our DFT code projects the states on free atoms' orbitals, made orthogonal by Löwdin's method, and our own script averages over energy, so counts and shares are approximate.", "A shell's centre is the mean energy of the middle 80% of its filled states, over all its element's atoms, and its marks are the means around their 10% and 90% points. Its count includes its share of the bonds, so a formally empty shell has one too.", "Energies are from the Fermi level, and states are counted down to −12 eV, or −17 for Ge 4s and Ge 4p. A shell may have gaps between its marks, so its centre is a mean and needn't be a level. Weight in a distant band can pull a mark far out, and the centre too.", "Densities of states are of both spins, and are converged to about 5%, except beside narrow peaks and in dips. Those at the Fermi level are averaged over about 0.1 eV, so beside a steep edge they take in its tail.", "The rest of the states lies in shells that aren't named, such as most elements' outer s, or in no orbital, as between the atoms. Most metals' empty p shells aren't projected on, so their neighbours' counts and shares take in part of that weight.", "The empty d shell of Sr is projected on for the shares, and not for the counts.", "The d shell of Sr is wide enough to take in part of the neighbours' states, so its weight at the Fermi level can be too high."], "structure": {"cell": {"a": 10.509, "b": 14.332, "c": 5.841}, "sites": [["Sr", "8f", 0, 0.1405, 0.467], ["Pd", "4a", 0, 0, 0], ["Pd", "8e", 0.25, 0.024, 0.25], ["Pd", "8e", 0.25, 0.2269, 0.25], ["Ge", "16g", 0.166, 0.1258, 0.9396]], "relaxed_in": "r²SCAN", "starting_structure": "a guess, made by putting other elements into another crystal's structure, and relaxing or resizing it with learned potentials"}, "values": {"filled_shells": {"Pd 4d": {"electrons_per_atom": 9.3, "centre_eV": -3.56, "lower_mark_eV": -5.2, "upper_mark_eV": -2.1}, "Ge 4s": {"electrons_per_atom": 1.5, "centre_eV": -8.99, "lower_mark_eV": -10.8, "upper_mark_eV": -2.8}, "Ge 4p": {"electrons_per_atom": 3.0, "centre_eV": -3.39, "lower_mark_eV": -6.0, "upper_mark_eV": -0.7}}, "states_at_the_fermi_level_per_eV_per_atom": 0.4, "mean_states_per_eV_per_atom_in_ranges_from_the_fermi_level": {"−1.5 to 0 eV": 0.39, "−0.3 to 0 eV": 0.44, "0 to 0.3 eV": 0.37, "0 to 1.5 eV": 0.36}, "shares_at_the_fermi_level_percent": {"Ge 4p": 38, "Pd 4d": 29, "Sr 4d": 16, "Ge 4s": 5, "the rest": 11}, "states_at_the_fermi_level_per_eV_per_atom_of_its_element": {"Sr 4d": 0.34, "Pd 4d": 0.26, "Ge 4s": 0.057, "Ge 4p": 0.42}}, "ground_state": {"method": "r²SCAN", "program": "our DFT code", "energy_above_hull_meV_per_atom": 4, "magnetic_order": "none"}, "notes_on_the_results": {"notes": ["Within 1.5 eV of the Fermi level the density of states, per eV and atom and averaged over about 0.1 eV, is highest (0.56) at −1.15 eV. It stays above half of that from −1.38 to −0.53 eV. Within 1.5 eV of the Fermi level it is lowest (0.24) at −0.45 eV."]}, "run_times": {"this_property": ["Our DFT code, r²SCAN single point with density of states, 2 runs (22 atoms, 150 k-points, 704-point k-mesh for the density of states): 80 s to 2.4 min each on 16 vCPUs (Intel Xeon).", "Of these, the runs added for the analysis of the shells (methods run: r²SCAN) used 21 vCPU-minutes.", "Of these, the runs added for the analysis of the Fermi level (methods run: r²SCAN) used 39 vCPU-minutes.", "A calculation may also rest on runs that weren't added for it."]}}